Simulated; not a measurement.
{"formula": "ScNb4Te8", "space_group": "P6_3/mmc", "property": "magnetic ground state among collinear orders", "method": {"name": "r²SCAN+rVV10", "program": "dft", "known_error": "On metals with no moment on V to Ni or in an f shell in our tests, it told rightly whether a magnet has a net moment or is an antiferromagnet in 4 of 7, gave moments to 7 of 18 that have no magnetic order, and made weak magnets' moments several times too large. Its competing phases and elements may have used any of our builds. Put on one zero, their energies agreed within 0.13 meV per atom in nine of ten, but about one magnetic run in fifty ended in another state."}, "notes": ["The values leave out spin–orbit coupling."], "structure": {"cell": {"a": 7.471, "c": 14.268}, "sites": [["Sc", "2a", 0, 0, 0], ["Nb", "2b", 0, 0, 0.25], ["Nb", "6h", 0.4882, 0.9764, 0.25], ["Te", "4f", "1/3", "2/3", 0.1159], ["Te", "12k", 0.1703, 0.3406, 0.6271]], "relaxed_in": "r²SCAN+rVV10", "starting_structure": "a guess, made by putting other elements into another crystal's structure, and relaxing or resizing it with learned potentials"}, "values": {"magnetic_order": "none", "kind_of_order_is_decided_in_this_method": true, "net_moment_μB_per_formula_unit": 0.0}, "ground_state": {"method": "r²SCAN+rVV10", "program": "dft", "energy_above_hull_meV_per_atom": 0}, "notes_on_the_results": {"notes": ["No lower state came from starting with parallel or opposed spins. The first, coarse run had moments, which died in the relaxation."]}}